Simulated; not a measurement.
{"formula": "Li15Ta16O48", "space_group": "R3", "property": "band gap", "method": {"name": "HSE06, without phonons or spin–orbit coupling", "program": "dft", "known_error": "In our tests HSE06 and r²SCAN disagreed on which magnets are half-metals, as on Co₂MnSi and Co₂FeSi, and we have no test of one spin's gap against measurement."}, "notes": ["HSE06 exaggerates a metal's splitting of the spins, and can make a half-metal of one that really has no such gap, or no moments.", "The calculation keeps the crystal's symmetry, so it could miss a gap that needs orbitals or charges to order, or atoms to pair.", "The remaining notes are on the crystal's structure and ground state.", "Without a U, r²SCAN can turn an insulating oxide or halide with moments into a metal.", "r²SCAN can give a metal moments that are too large, or that the real one lacks, and can choose the wrong order."], "caution": "The crystal's structure or ground state is in some doubt; see the notes after the results.", "structure": {"cell": {"a": 10.284, "c": 27.625}, "sites": [["Li", "3a", 0, 0, 0], ["Li", "3a", 0, 0, 0.2496], ["Li", "3a", 0, 0, 0.4978], ["Li", "9b", 0.0031, 0.5007, 0.9971], ["Li", "9b", 0.0007, 0.4999, 0.248], ["Li", "9b", 0.0016, 0.5006, 0.7471], ["Li", "9b", 0.1645, 0.3308, 0.8311], ["Ta", "3a", 0, 0, 0.1403], ["Ta", "3a", 0, 0, 0.3894], ["Ta", "3a", 0, 0, 0.6401], ["Ta", "3a", 0, 0, 0.889], ["Ta", "9b", 0.0018, 0.5007, 0.6396], ["Ta", "9b", 0.0063, 0.5045, 0.3888], ["Ta", "9b", 0.1658, 0.3322, 0.4729], ["Ta", "9b", 0.1672, 0.833, 0.223], ["O", "9b", 0.0029, 0.3137, 0.0209], ["O", "9b", 0.0039, 0.6902, 0.2712], ["O", "9b", 0.0027, 0.6902, 0.7708], ["O", "9b", 0.0055, 0.191, 0.2717], ["O", "9b", 0.0053, 0.8151, 0.5215], ["O", "9b", 0.0051, 0.3143, 0.5221], ["O", "9b", 0.0058, 0.8147, 0.0218], ["O", "9b", 0.01, 0.2048, 0.7727], ["O", "9b", 0.0161, 0.852, 0.6857], ["O", "9b", 0.0175, 0.1602, 0.4384], ["O", "9b", 0.0183, 0.1612, 0.9378], ["O", "9b", 0.0184, 0.8562, 0.1879], ["O", "9b", 0.1694, 0.0246, 0.1038], ["O", "9b", 0.1713, 0.0242, 0.6043], ["O", "9b", 0.1719, 0.1471, 0.3547], ["O", "9b", 0.172, 0.1477, 0.8545]], "relaxed_in": "r²SCAN", "starting_structure": "a guess, made by putting other elements into another crystal's structure, and relaxing or resizing it with learned potentials"}, "values": {"band_gap_eV": 0.0, "gap_of_one_spin_eV": 5.39, "sizes_of_the_largest_moments_within_atomic_spheres_μB": {"O": 0.15}}, "ground_state": {"method": "r²SCAN", "program": "dft", "energy_above_hull_meV_per_atom": 22, "band_gap_eV": 0.0, "band_gap_with_spin_orbit_eV": 0.0, "magnetic_order": "ferromagnetic"}, "notes_on_the_results": {"notes": ["It is a half-metal in HSE06: the majority spin has a gap of 5.39 eV, with the Fermi level about 0.3 eV above the gap's lower edge.", "In r²SCAN it is a half-metal too.", "The remaining notes are on the crystal's structure and ground state.", "The ground state's Fermi level lies less than 0.1 eV below a gap of about 4.2 eV, with 1 hole between them for every 79 atoms. A functional without exact exchange, or a high symmetry, can spread out a carrier that the real crystal traps."]}, "run_times": {"this_property": ["HSE06 single point with band energies (79 atoms, 9 k-points, bands at 3 k-points, spin-polarised): 15 min on 32 vCPUs (AMD EPYC).", "PBEsol+U single point (79 atoms, 4 k-points, spin-polarised): 33 s on 4 vCPUs (AMD EPYC).", "HSE06 single point (79 atoms, 9 k-points, spin-polarised): 10 min on 32 vCPUs (AMD EPYC).", "Together these used 14 vCPU-hours."]}}